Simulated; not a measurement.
{"series": "O at the (10-12)[1-210] symmetric tilt boundary of hcp metals", "what_changes": "the host", "about": "These values are gathered from the members' own records, and the series may have further members that aren't given here. A pair of members is compared in the methods that have both. The methods disagree on it if two put it in opposite orders, each by more than any stated margin, and it's otherwise too close to tell if one is within that margin. Signs are counted likewise. A percentage is null where the mean size is within the margin. Agreement between methods doesn't show that they're right.", "quantities": [{"quantity": "segregation energy, in eV: the guest's lowest form at the boundary less its lowest in the bulk, so negative where it's bound", "methods_and_checks": ["r²SCAN relaxations, from a learned potential's search, with the other methods as single points on those structures, scaled to their own lattices. They're at 0 K, with one guest in a small periodic cell. In our tests on 14 cases in metals, twice the area moved the lowest segregation energy by 0.04 eV on average (6% of the mean size, and at most 0.20 eV), and the change in the work of separation by 0.05 eV on average (5% of the mean size, and at most 0.39 eV). Harder searches on other potentials found a form over 0.05 eV lower, in the bulk or at the boundary, in none of 40 random cases, and on the faces in 1 of 40. This sort missed its lab check, of segregation energies in metals. Differences between guests' enthalpies in one metal were off by 0.43 eV, or 139% of their measured size. The median of three of our higher-energy boundaries stood for a polycrystal. Ours is the lowest site's energy at 0 K, while a measurement is made hot, and averages over many sites."], "members": [{"member": "Ti", "note": "In r²SCAN, at the boundary, the cell without the guest is magnetic, which may be an artefact.", "r²SCAN": -0.1, "PBEsol": -0.08, "RPBE": -0.09}, {"member": "Ru", "r²SCAN": -1.27, "PBEsol": -1.31, "RPBE": -1.19}], "agreement": {"margin": 0.05, "all methods": {"on_each_member's_sign": {"agree": 2, "disagree": 0}, "on_each_pair's_order": {"agree": 1, "disagree": 0}}, "PBEsol against r²SCAN": {"on_each_member's_sign": {"agree": 2, "disagree": 0}, "on_each_pair's_order": {"agree": 1, "disagree": 0}, "mean_difference": -0.01, "mean_absolute_difference_as_percent_of_the_mean_size": 4.4, "mean_absolute_difference_in_changes_between_members_as_percent_of_their_mean_size": 5.1}, "RPBE against r²SCAN": {"on_each_member's_sign": {"agree": 2, "disagree": 0}, "on_each_pair's_order": {"agree": 1, "disagree": 0}, "mean_difference": 0.045, "mean_absolute_difference_as_percent_of_the_mean_size": 6.6, "mean_absolute_difference_in_changes_between_members_as_percent_of_their_mean_size": 6.0}}}, {"quantity": "change in the ideal work of separation, in eV for each guest, when the boundary is parted into two free faces, with the guest in its lowest form on or just under either face", "methods_and_checks": ["r²SCAN relaxations, from a learned potential's search, with the other methods as single points on those structures, scaled to their own lattices. They're at 0 K, with one guest in a small periodic cell. In our tests on 14 cases in metals, twice the area moved the lowest segregation energy by 0.04 eV on average (6% of the mean size, and at most 0.20 eV), and the change in the work of separation by 0.05 eV on average (5% of the mean size, and at most 0.39 eV). Harder searches on other potentials found a form over 0.05 eV lower, in the bulk or at the boundary, in none of 40 random cases, and on the faces in 1 of 40. This sort passed its lab check, of the sign of a guest's effect on cohesion in metals. Most of those measurements are loose, and the size of the change is unchecked."], "members": [{"member": "Ti", "note": "In r²SCAN, at the boundary, the cell without the guest is magnetic, which may be an artefact. In r²SCAN, PBEsol and RPBE, on the faces, the cell without the guest is magnetic, which may be an artefact.", "r²SCAN": 0.04, "PBEsol": -0.07, "RPBE": -0.12}, {"member": "Ru", "r²SCAN": -3.23, "PBEsol": -3.35, "RPBE": -3.36}], "agreement": {"margin": 0.05, "all methods": {"on_each_member's_sign": {"agree": 1, "disagree": 0, "too_close_to_tell": 1}, "on_each_pair's_order": {"agree": 1, "disagree": 0}}, "PBEsol against r²SCAN": {"on_each_member's_sign": {"agree": 1, "disagree": 0, "too_close_to_tell": 1}, "on_each_pair's_order": {"agree": 1, "disagree": 0}, "mean_difference": -0.115, "mean_absolute_difference_as_percent_of_the_mean_size": 7.0, "mean_absolute_difference_in_changes_between_members_as_percent_of_their_mean_size": 0.3}, "RPBE against r²SCAN": {"on_each_member's_sign": {"agree": 1, "disagree": 0, "too_close_to_tell": 1}, "on_each_pair's_order": {"agree": 1, "disagree": 0}, "mean_difference": -0.145, "mean_absolute_difference_as_percent_of_the_mean_size": 8.9, "mean_absolute_difference_in_changes_between_members_as_percent_of_their_mean_size": 0.9}}}]}